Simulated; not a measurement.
{"material": "Pbcn W₂C(111) on Pm-3m Ca₃SnO(110)", "family": "metals on semiconductors and insulators", "design": {"substrate": "Ca3SnO", "film": "W2C", "fit": 1}, "method": "One abrupt interface between two stoichiometric slabs in vacuum, at 0 K, with the film strained to the substrate. Indices are on the axes of each space group's standard setting. Each crystal was relaxed beforehand in r²SCAN+rVV10 in VASP. The learned potential PET-MAD ranked its faces and endings, and with D3 chose the arrangement, and but for magnetic metals and some other magnets set the film's thinning and inner displacements and each slab's far face, which DFT holds as they are. r²SCAN+rVV10 in our DFT code (PAW, 480 eV, dipole correction) relaxed up to 6 Å on each side of the interface, and the same atoms of each slab alone, for up to three pairs of endings. The values are those of the pair with the highest work of separation less the cost of its two cuts, which is the potential's less what the bare slabs gain in DFT. Band edges are those of the unstrained bulk crystals in HSE06, plus any spin–orbit shift from r²SCAN in VASP, lined up by the atoms' potentials in each slab's middle, and followed to the interface along any field there.", "check_against_measurements": {"summary": "The barriers were compared with published measurements on 249 pairs, whatever face was measured and with a pair's two barriers related by its measured gap, and were 0.45 eV off for electrons and 0.53 for holes (root mean square), with the largest misses on wide gaps. Their differences between two substrates under one metal beat predicting none, though for electrons only narrowly without the gaps of over 5 eV, but those between two metals on one substrate didn't: they were 0.44 eV off against 0.38, though 70% of those measured at 0.2 eV or more had the right sign. The works were compared with those of 62 pairs, mostly from liquid drops on ceramics or glass and then raised by 28% (the median by which the solid metals' calculated surface energies exceed their liquids' measured surface tensions), and were 0.76 J/m² too high on average, most of all on nitrides, SiC and diamond, and their differences were worse than predicting none (1.04 against 0.54 J/m²). The dipole is unchecked. Where two metals' barriers were calculated to differ by 0.65 eV or more, the measured difference was typically a third of that, so a ranking of metals is the calculation's, and may not hold in real contacts. The 25 electron barriers that were calculated at 0.6 eV or less, with 1.5 eV or more for holes, were 0.5 eV too low on average. About a fifth of the library was added after this comparison: most of its magnets, ordered alloys and semimetals, every crystal of over 24 atoms, and those with Pr, Nd or a noble gas. Eleven electron barriers with those metals, seven of them Cr's, were then 0.77 eV off, or 0.43 without Cr on BN, which was 2.2 eV too low. Three more were stopped unfinished.", "properties": {"electron barrier": {"bar": "missed, with an error in a change of substrate of 0.63 eV, against a bar of 0.40 and 1.31 for predicting no change", "least_change_taken_as_resolved": "0.65 eV"}, "hole barrier": {"bar": "missed, with an error in a change of substrate of 0.80 eV, against a bar of 0.40 and 1.71 for predicting no change", "least_change_taken_as_resolved": "0.8 eV"}}, "failed": {"a barrier's change between two metals on one substrate": "an error of 0.44 eV, against a bar of 0.40 and 0.38 for predicting no change", "work of separation": "an error in a change of 1.04 J/m², against a bar of 0.45 and 0.54 for predicting no change"}}, "known_limit": "Against measurements of liquid metals on crystals with a gap, this method's works of separation did worse than predicting no change. They are those of ideal, clean faces, and can be many times the measured ones, above all on diamond, SiC and nitrides.", "warnings": ["Nothing tests how far the two crystals would react in time, or whether this interface could be grown. Other faces, endings or oxygen contents can give very different values."], "caution": "Some of these results are doubtful; see the notes after them.", "substrate": {"formula": "Ca3SnO", "space_group": "Pm-3m", "lattice_lengths_A": [4.809, 4.809, 4.809], "face": "(110)", "cells_in_the_ending": 1, "outer_planes_before_relaxing": "Ca, CaSnO at 1.7 Å (the cut goes through a plane of Ca₂, and leaves it partly filled, with Ca)", "on_the_relaxed_bare_face": "each element's outermost atom lies at a depth of 0.0 Å for Ca, 1.4 Å for O and 1.4 Å for Sn", "hse06_gap_eV": 0.24, "r2scan_rvv10_gap_without_spin_orbit_coupling_eV": 0.12, "spin_orbit_coupling_included": true, "bare_ionisation_energy_eV": 1.86, "bare_electron_affinity_eV": 1.62}, "film": {"formula": "W2C", "space_group": "Pbcn", "lattice_lengths_A": [4.705, 6.063, 5.194], "face": "(111)", "cells_in_the_ending": 1, "outer_planes_before_relaxing": "W₂, W₂ at 0.9 Å, WC₂ at 1.3 Å, WC₂ at 1.9 Å", "on_the_relaxed_bare_face": "each element's outermost atom lies at a depth of 0.0 Å for W and 0.8 Å for C", "note": "The lattice lengths are the unstrained crystal's, and the bare levels the strained film's.", "bare_work_function_eV": 4.43}, "fit": "2 cells of W₂C(111) on 3 of Ca₃SnO(110), with [10-1] along [1-10], in 98.1 Å² and 201 atoms; the film is strained by +4.0% and −3.8% in the plane and +0.1% along its normal", "values": {"electron_barrier_eV": 0.53, "hole_barrier_eV": -0.29, "work_of_separation_J_per_m2": 2.14, "shortest_distance_across_A": 1.96, "interface_dipole_eV": 2.28}, "standard_errors": {"electron_barrier_eV": 0.29, "hole_barrier_eV": 0.29, "interface_dipole_eV": 0.29}, "definitions": {"electron_barrier_eV": "The substrate's conduction edge less the Fermi level.", "hole_barrier_eV": "The Fermi level less the substrate's valence edge.", "work_of_separation_J_per_m2": "The energy to part the interface into two relaxed slabs, with the film still strained.", "shortest_distance_across_A": "The shortest distance between an atom of the substrate and one of the film.", "interface_dipole_eV": "How far joining raises the film's levels against the substrate's, from where a common vacuum level puts them.", "standard_errors": "Rough allowances for tied endings, a field in a slab, charge in r²SCAN's bands or a semimetal's gap on the k-mesh. They aren't statistical, and leave out the method's own error."}, "search": ["the learned potential PET-MAD, with D3's dispersion, relaxed 48 placings of 3 pairs of endings, and has a work of separation of 2.15 J/m² for this one", "Ca₃SnO ends, before relaxing and in one cell of its face, in Ca, CaSnO at 1.7 Å (the cut goes through a plane of Ca₂, and leaves it partly filled, with Ca)", "W₂C ends, before relaxing and in one cell of its face, in W₂, W₂ at 0.9 Å, WC₂ at 1.3 Å, WC₂ at 1.9 Å"], "other_endings": ["in the same DFT with W₂C ending in W₂, WC₂ at 0.5 Å, WC₂ at 1.2 Å, W₂ at 1.6 Å, which ranks 0.22 J/m² behind: electron barrier 0.69 eV, hole barrier −0.45 eV, dipole +2.05 eV and work of separation 1.92 J/m², with a bare work function of 4.36 eV for W₂C and W–O nearest across (its joined cell's furthest atom, of Ca, moved 1.57 Å; less sure, for charge in r²SCAN's own bands, a negative barrier, a rearranged joined cell and the start of a reaction or of mixing)", "in the same DFT with W₂C ending in W, W₂ at 0.7 Å, WC₂ at 1.1 Å, WC₂ at 1.7 Å (the cut goes through a plane of W₂, and leaves it partly filled, with W), which ranks 0.23 J/m² behind: electron barrier 0.56 eV, hole barrier −0.32 eV, dipole +2.08 eV and work of separation 1.84 J/m², with a bare work function of 4.26 eV for W₂C and W–O nearest across (its joined cell's furthest atom, of Ca, moved 1.89 Å; less sure, for charge in r²SCAN's own bands, a negative barrier, a rearranged joined cell and the start of a reaction or of mixing)"], "bonding": "shortest distance across 1.96 Å (W–O, the film's atom first); contacts within 1.17 times their covalent radii and 0.7 Å of both atoms' shortest: W–O 2.0 per nm² at 1.96–1.99 Å, C–Ca 3.1 per nm² at 2.48–2.72 Å, W–Sn 2.0 per nm² at 2.83–2.93 Å, W–Ca 9.2 per nm² at 2.93–3.86 Å", "structure": {"cell_A": [[0.0, 6.801, 0.0], [-14.426, 0.0, 0.0], [0.0, 0.0, 50.4]], "symbols": "Ca Ca Sn O Ca Ca Ca Sn O Ca Ca Ca Sn O Ca Ca Ca Sn O Ca Ca Ca Sn O Ca Ca Ca Sn O Ca Ca Ca Sn O Ca Ca Ca Sn O Ca Ca Ca Sn O Ca Ca Ca Sn O Ca Ca Ca Sn O Ca Ca Ca Sn O Ca Ca Ca Sn O Ca Ca Ca Sn O Ca Ca Ca Sn O Ca Ca Ca Sn O Ca Ca Ca Sn O Ca Ca Ca Sn O Ca Ca Ca Sn O Ca Ca Ca Sn O Ca Ca Ca Sn O Ca W W C C W W C C W W W W W W C C W W C C W W W W W W C C W W C C W W W W W W C C W W C C W W W W W W C C W W C C W W W W W W C C W W C C W W W W W W C C W W C C W W W W W W C C W W C C W W W W", "substrate_atoms": 105, "positions_from_the_learned_potential_A": [[-7.22, 5.44, 7.41], [-9.62, 3.31, 8.72], [-9.62, 6.73, 8.82], [-7.22, 3.6, 8.77], [-7.21, 1.62, 10.26], [-7.21, 5.02, 10.6], [-9.62, 0.03, 12.16], [-9.62, 3.36, 12.18], [-7.22, 6.8, 12.19], [-7.21, 5.1, 13.85], [-7.21, 1.7, 13.85], [-9.62, 3.4, 15.55], [-9.62, 0.0, 15.55], [-7.21, 3.4, 15.55], [-7.21, 1.7, 17.25], [-7.21, 5.1, 17.25], [-9.62, 0.0, 18.95], [-9.62, 3.4, 18.95], [-7.21, 0.0, 18.95], [-7.21, 5.1, 20.65], [-7.21, 1.7, 20.65], [-9.62, 3.4, 22.35], [-9.62, 0.0, 22.35], [-7.21, 3.4, 22.35], [-7.21, 1.7, 24.05], [-7.21, 5.1, 24.05], [-9.64, 6.8, 25.73], [-9.61, 3.39, 25.73], [-7.26, 6.79, 25.72], [-7.21, 5.04, 27.43], [-7.24, 1.63, 27.37], [-10.12, 2.88, 30.31], [-9.61, 6.78, 29.05], [-7.22, 4.04, 30.04], [-6.79, 6.38, 30.29], [-2.41, 5.44, 7.41], [-4.81, 3.31, 8.72], [-4.81, 6.73, 8.82], [-2.41, 3.6, 8.77], [-2.41, 1.62, 10.26], [-2.41, 5.02, 10.6], [-4.81, 0.03, 12.16], [-4.81, 3.36, 12.18], [-2.41, 6.8, 12.19], [-2.4, 5.1, 13.85], [-2.4, 1.7, 13.85], [-4.81, 3.4, 15.55], [-4.81, 0.0, 15.55], [-2.4, 3.4, 15.55], [-2.4, 1.7, 17.25], [-2.4, 5.1, 17.25], [-4.81, 0.0, 18.95], [-4.81, 3.4, 18.95], [-2.4, 0.0, 18.95], [-2.4, 5.1, 20.65], [-2.4, 1.7, 20.65], [-4.81, 3.4, 22.35], [-4.81, 0.0, 22.35], [-2.4, 3.4, 22.35], [-2.4, 1.7, 24.05], [-2.4, 5.1, 24.05], [-4.78, 0.04, 25.62], [-4.82, 3.41, 25.74], [-2.36, 6.76, 25.66], [-2.45, 5.2, 27.34], [-2.42, 1.9, 27.8], [-5.09, 3.19, 30.09], [-4.67, 0.16, 28.62], [-2.55, 3.39, 29.83], [-2.74, 5.74, 30.66], [-12.03, 5.44, 7.41], [-0.0, 3.31, 8.72], [-0.0, 6.73, 8.82], [-12.03, 3.6, 8.77], [-12.02, 1.62, 10.26], [-12.02, 5.02, 10.6], [-0.0, 0.03, 12.16], [-0.0, 3.36, 12.18], [-12.02, 6.8, 12.19], [-12.02, 5.1, 13.85], [-12.02, 1.7, 13.85], [0.0, 3.4, 15.55], [0.0, 0.0, 15.55], [-12.02, 3.4, 15.55], [-12.02, 1.7, 17.25], [-12.02, 5.1, 17.25], [0.0, 0.0, 18.95], [0.0, 3.4, 18.95], [-12.02, 0.0, 18.95], [-12.02, 5.1, 20.65], [-12.02, 1.7, 20.65], [0.0, 3.4, 22.35], [0.0, 0.0, 22.35], [-12.02, 3.4, 22.35], [-12.02, 1.7, 24.05], [-12.02, 5.1, 24.05], [-0.01, 0.07, 25.81], [-0.01, 3.42, 25.79], [-12.03, 0.0, 25.76], [-11.96, 5.0, 27.38], [-11.96, 1.72, 27.58], [-14.2, 3.23, 29.6], [-0.12, 0.01, 29.19], [-12.02, 3.55, 29.13], [-12.11, 5.52, 30.52], [-9.89, 6.47, 42.9], [-11.91, 1.99, 42.69], [-8.3, 5.14, 42.85], [-12.03, 6.77, 42.99], [-12.18, 4.83, 42.28], [-6.89, 3.72, 42.21], [-10.6, 3.38, 42.1], [-7.1, 1.68, 42.16], [-7.1, 6.46, 41.76], [-9.13, 1.89, 41.58], [-9.44, 4.7, 41.04], [-11.43, 0.19, 40.75], [-11.69, 3.01, 40.16], [-6.45, 1.82, 39.97], [-10.19, 1.54, 39.78], [-6.62, 6.6, 39.74], [-6.76, 4.55, 39.53], [-8.72, 0.12, 39.23], [-12.45, 6.57, 38.94], [-8.85, 4.88, 38.99], [-8.97, 2.84, 38.72], [-10.92, 5.1, 38.51], [-11.24, 1.14, 37.97], [-5.99, 6.73, 37.73], [-6.3, 2.76, 37.18], [-8.25, 5.01, 36.98], [-12.01, 4.71, 36.73], [-8.4, 2.98, 36.72], [-8.55, 0.94, 36.51], [-10.5, 3.31, 36.18], [-7.02, 6.34, 35.96], [-10.62, 1.27, 35.93], [-10.77, 6.03, 35.7], [-12.73, 1.47, 35.52], [-13.05, 4.31, 34.94], [-7.83, 3.1, 34.71], [-8.13, 5.96, 34.24], [-10.12, 1.49, 33.86], [-6.65, 4.46, 33.73], [-10.23, 6.22, 33.67], [-10.41, 4.15, 33.39], [-12.33, 6.45, 33.36], [-8.9, 2.77, 32.73], [-12.48, 4.47, 32.77], [-12.55, 2.44, 32.9], [-7.4, 1.28, 32.67], [-7.7, 4.18, 31.94], [-9.3, 6.35, 31.83], [-2.68, 3.07, 42.9], [-4.7, 5.39, 42.69], [-1.09, 1.74, 42.85], [-4.81, 3.37, 42.99], [-4.97, 1.43, 42.28], [-14.1, 0.32, 42.21], [-3.39, 6.79, 42.1], [-14.31, 5.08, 42.16], [-14.31, 3.06, 41.76], [-1.91, 5.29, 41.58], [-2.22, 1.3, 41.04], [-4.21, 3.59, 40.75], [-4.48, 6.41, 40.16], [-13.67, 5.22, 39.97], [-2.97, 4.94, 39.78], [-13.83, 3.2, 39.74], [-13.97, 1.15, 39.53], [-1.51, 3.52, 39.23], [-5.23, 3.17, 38.94], [-1.63, 1.48, 38.99], [-1.76, 6.24, 38.72], [-3.71, 1.7, 38.51], [-4.03, 4.54, 37.97], [-13.21, 3.33, 37.73], [-13.52, 6.17, 37.19], [-1.04, 1.61, 36.98], [-4.78, 1.3, 36.73], [-1.19, 6.38, 36.71], [-1.35, 4.34, 36.49], [-3.28, 6.7, 36.17], [-14.25, 2.94, 35.95], [-3.41, 4.66, 35.92], [-3.57, 2.62, 35.66], [-5.52, 4.85, 35.51], [-5.83, 0.89, 34.95], [-0.6, 6.5, 34.7], [-0.93, 2.57, 34.21], [-2.89, 4.85, 33.86], [-13.85, 1.09, 33.74], [-3.01, 2.8, 33.59], [-3.18, 0.73, 33.42], [-5.11, 3.01, 33.28], [-1.61, 6.15, 32.8], [-5.24, 1.03, 32.69], [-5.32, 5.8, 32.92], [-0.2, 4.57, 32.58], [-0.5, 0.85, 31.98], [-2.15, 2.86, 31.67]], "relaxed_positions_A": [[-7.22, 5.44, 7.41], [-9.62, 3.31, 8.72], [-9.62, 6.73, 8.82], [-7.22, 3.6, 8.77], [-7.21, 1.62, 10.26], [-7.21, 5.02, 10.6], [-9.62, 0.03, 12.16], [-9.62, 3.36, 12.18], [-7.22, 6.8, 12.19], [-7.21, 5.1, 13.85], [-7.21, 1.7, 13.85], [-9.62, 3.4, 15.55], [-9.62, 0.0, 15.55], [-7.21, 3.4, 15.55], [-7.21, 1.7, 17.25], [-7.21, 5.1, 17.25], [-9.62, 0.0, 18.95], [-9.62, 3.4, 18.95], [-7.21, 0.0, 18.95], [-7.21, 5.1, 20.65], [-7.21, 1.7, 20.65], [-9.62, 3.4, 22.35], [-9.62, 0.0, 22.35], [-7.21, 3.4, 22.35], [-7.21, 1.7, 24.05], [-7.21, 5.1, 24.05], [-9.64, 6.78, 25.71], [-9.59, 3.36, 25.73], [-7.25, 6.78, 25.69], [-7.2, 5.0, 27.45], [-7.24, 1.6, 27.35], [-10.09, 2.84, 30.31], [-9.64, 6.71, 29.02], [-7.21, 4.07, 30.05], [-6.81, 6.41, 30.25], [-2.41, 5.44, 7.41], [-4.81, 3.31, 8.72], [-4.81, 6.73, 8.82], [-2.41, 3.6, 8.77], [-2.41, 1.62, 10.26], [-2.41, 5.02, 10.6], [-4.81, 0.03, 12.16], [-4.81, 3.36, 12.18], [-2.41, 6.8, 12.19], [-2.4, 5.1, 13.85], [-2.4, 1.7, 13.85], [-4.81, 3.4, 15.55], [-4.81, 0.0, 15.55], [-2.4, 3.4, 15.55], [-2.4, 1.7, 17.25], [-2.4, 5.1, 17.25], [-4.81, 0.0, 18.95], [-4.81, 3.4, 18.95], [-2.4, 0.0, 18.95], [-2.4, 5.1, 20.65], [-2.4, 1.7, 20.65], [-4.81, 3.4, 22.35], [-4.81, 0.0, 22.35], [-2.4, 3.4, 22.35], [-2.4, 1.7, 24.05], [-2.4, 5.1, 24.05], [-4.79, -0.0, 25.59], [-4.82, 3.38, 25.75], [-2.36, 6.77, 25.69], [-2.48, 5.11, 27.39], [-2.41, 1.76, 27.62], [-5.08, 3.14, 30.05], [-4.69, 0.13, 28.59], [-2.54, 3.45, 29.81], [-2.81, 5.78, 30.68], [-12.03, 5.44, 7.41], [-0.0, 3.31, 8.72], [-0.0, 6.73, 8.82], [-12.03, 3.6, 8.77], [-12.02, 1.62, 10.26], [-12.02, 5.02, 10.6], [-0.0, 0.03, 12.16], [-0.0, 3.36, 12.18], [-12.02, 6.8, 12.19], [-12.02, 5.1, 13.85], [-12.02, 1.7, 13.85], [0.0, 3.4, 15.55], [0.0, 0.0, 15.55], [-12.02, 3.4, 15.55], [-12.02, 1.7, 17.25], [-12.02, 5.1, 17.25], [0.0, 0.0, 18.95], [0.0, 3.4, 18.95], [-12.02, 0.0, 18.95], [-12.02, 5.1, 20.65], [-12.02, 1.7, 20.65], [0.0, 3.4, 22.35], [0.0, 0.0, 22.35], [-12.02, 3.4, 22.35], [-12.02, 1.7, 24.05], [-12.02, 5.1, 24.05], [0.0, 0.01, 25.81], [-0.02, 3.38, 25.84], [-12.02, -0.02, 25.75], [-11.93, 4.96, 27.39], [-11.96, 1.69, 27.59], [-14.25, 3.24, 29.52], [-0.14, -0.03, 29.22], [-12.01, 3.5, 29.12], [-12.11, 5.48, 30.51], [-9.9, 6.56, 42.92], [-11.92, 2.08, 42.71], [-8.31, 5.23, 42.88], [-12.04, 6.86, 43.01], [-12.19, 4.92, 42.31], [-6.9, 3.82, 42.23], [-10.61, 3.48, 42.13], [-7.1, 1.77, 42.19], [-7.11, 6.55, 41.79], [-9.14, 1.98, 41.61], [-9.45, 4.79, 41.07], [-11.44, 0.28, 40.78], [-11.7, 3.1, 40.19], [-6.46, 1.92, 39.99], [-10.2, 1.63, 39.8], [-6.63, 6.69, 39.76], [-6.77, 4.64, 39.55], [-8.73, 0.21, 39.26], [-12.46, 6.66, 38.97], [-8.85, 4.97, 39.02], [-8.98, 2.93, 38.75], [-10.93, 5.19, 38.53], [-11.25, 1.24, 37.99], [-6.0, 6.82, 37.75], [-6.3, 2.84, 37.21], [-8.29, 5.07, 37.01], [-12.01, 4.78, 36.76], [-8.41, 3.04, 36.74], [-8.56, 1.01, 36.56], [-10.48, 3.38, 36.18], [-7.02, 6.39, 35.99], [-10.63, 1.34, 35.96], [-10.78, 6.1, 35.72], [-12.76, 1.54, 35.51], [-13.06, 4.4, 34.97], [-7.81, 3.15, 34.7], [-8.12, 6.0, 34.28], [-10.1, 1.54, 33.92], [-6.63, 4.49, 33.72], [-10.2, 6.27, 33.67], [-10.4, 4.2, 33.4], [-12.27, 6.5, 33.37], [-8.88, 2.82, 32.74], [-12.46, 4.53, 32.79], [-12.53, 2.51, 32.9], [-7.41, 1.29, 32.7], [-7.71, 4.28, 31.96], [-9.3, 6.39, 31.81], [-2.68, 3.16, 42.92], [-4.71, 5.49, 42.71], [-1.1, 1.83, 42.88], [-4.82, 3.46, 43.01], [-4.98, 1.52, 42.31], [-14.11, 0.41, 42.23], [-3.39, 6.88, 42.13], [-14.32, 5.17, 42.19], [-14.32, 3.15, 41.79], [-1.92, 5.38, 41.61], [-2.23, 1.39, 41.07], [-4.22, 3.68, 40.78], [-4.49, 6.5, 40.19], [-13.67, 5.32, 39.99], [-2.98, 5.03, 39.8], [-13.84, 3.29, 39.76], [-13.98, 1.24, 39.55], [-1.52, 3.61, 39.26], [-5.24, 3.26, 38.97], [-1.64, 1.57, 39.02], [-1.77, 6.33, 38.75], [-3.72, 1.79, 38.53], [-4.04, 4.64, 37.99], [-13.22, 3.42, 37.75], [-13.53, 6.25, 37.22], [-1.08, 1.68, 37.0], [-4.78, 1.37, 36.75], [-1.2, 6.45, 36.73], [-1.36, 4.42, 36.55], [-3.27, 6.77, 36.19], [-14.24, 3.0, 35.97], [-3.41, 4.73, 35.95], [-3.56, 2.68, 35.68], [-5.54, 4.91, 35.5], [-5.84, 0.97, 34.98], [-0.57, 6.56, 34.7], [-0.91, 2.64, 34.24], [-2.86, 4.91, 33.92], [-13.83, 1.12, 33.68], [-2.97, 2.86, 33.61], [-3.2, 0.79, 33.43], [-5.05, 3.06, 33.28], [-1.6, 6.2, 32.81], [-5.24, 1.09, 32.69], [-5.3, 5.86, 32.94], [-0.2, 4.62, 32.59], [-0.54, 0.91, 31.97], [-2.16, 2.88, 31.65]], "largest_force_eV_per_A": 0.051}, "notes_on_the_results": {"warnings": ["Ca₃SnO's bare levels, and so the dipole, are those of its partly filled plane, and may be far from a real surface's. So may the line-up, where the crystals hardly bond.", "r²SCAN all but closes Ca₃SnO's gap, so its edges are less sure.", "The Fermi level has reached r²SCAN's own valence band, whose carriers hold it back, so the barriers are less sure. The edges are read just behind the relaxed atoms.", "A negative barrier's size isn't reliable, since the edges were corrected after the charge had settled, and the k-mesh misses the band's extremum. It means that there is little or no barrier, and that the other is about the gap.", "The joined cell has rearranged, moving an atom of Ca in Ca₃SnO by 1.5 Å, and another search could end elsewhere.", "The crystals have begun to react or mix, and the values include that. These atoms have lost at least half of their shortest bonds to their own crystal, and are bonded to the other: 1 Ca of Ca₃SnO (from O to C)."]}, "run_times": ["structure search with the learned potential PET-MAD and D3 (201 atoms): 471 s on 16 vCPUs (AMD EPYC).", "r²SCAN+rVV10 potentials and edges of a bulk crystal in our DFT code (5 atoms): 4 s on 16 vCPUs (AMD EPYC).", "HSE06 band edges of a bulk crystal in our DFT code (5 atoms): 8 s on 16 vCPUs (AMD EPYC).", "r²SCAN+rVV10 relaxation of a slab in our DFT code, 7 runs (96 to 201 atoms): 238 to 3,469 s each on 16 vCPUs (AMD EPYC, Intel Xeon).", "r²SCAN+rVV10 single point of a slab in our DFT code, 3 runs (201 atoms): 267 to 434 s each on 60 vCPUs (AMD EPYC, Intel Xeon).", "r²SCAN+rVV10 single point of a slab in our DFT code, 4 runs (96 to 105 atoms): 63 to 264 s each on 16 vCPUs (AMD EPYC, Intel Xeon)."]}